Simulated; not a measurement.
{"material": "I4mm BaSrTi₂O₆(110) [perovskite (100)] on P-43m Cu₃TaS₄(100)", "family": "junctions of semiconductors and insulators", "design": {"substrate": "Cu3TaS4", "film": "BaSrTi2O6", "fit": 1}, "method": "One abrupt interface between two stoichiometric slabs in vacuum, at 0 K, with the film strained to the substrate. Indices are on the axes of each space group's standard setting. Each crystal was relaxed beforehand in r²SCAN+rVV10 in VASP. The learned potential PET-MAD ranked its faces and endings, and with D3 chose the arrangement, and but for magnetic metals and some other magnets set the film's thinning and inner displacements and each slab's far face, which DFT holds as they are. r²SCAN+rVV10 in our DFT code (PAW, 480 eV, dipole correction) relaxed up to 6 Å on each side of the interface, and the same atoms of each slab alone, for up to three pairs of endings. The values are those of the pair with the highest work of separation less the cost of its two cuts, which is the potential's less what the bare slabs gain in DFT. That pair's bare substrate is then looked up in a table, made once beforehand, of the slabs that this library's calculations relaxed for the same cut of that face. The lowest in the same cell and on the same k-mesh is taken, unless one on another mesh, or in a smaller cell that tiles this one, is clearly lower. Any with more paired anions is passed over. The table's slab is run as it stands, in this cell and on this k-mesh, and here it's 0.26 J/m² lower than the search's own. So the work of separation, the substrate's bare levels and the dipole are that slab's. The bare film is the search's own, and may not be its lowest. The field that carries the joined cell's band edges to the interface is still fitted with the search's own slab. Band edges are those of the unstrained bulk crystals in HSE06, plus any spin–orbit shift, lined up by the atoms' potentials in each slab's middle, and followed to the interface along any field there. The spin–orbit shifts of Cu₃TaS₄ and BaSrTi₂O₆ are from r²SCAN in VASP.", "check_against_measurements": {"summary": "The valence offsets were compared with published measurements on 103 pairs, whatever face was measured, and the conduction offsets on 40, many of them derived from measured gaps. They were 0.91 and 0.93 eV off (root mean square). Half of the valence offsets were within 0.38 eV, but 19 missed by over 1 eV, and the worst by 3.9 eV. Sorted afterwards, those with a face that is said to be made neutral by a partly filled plane, or with a warning of a field, did no better than predicting no change, and those with a gap of over 6 eV were about 1.2 eV off. The work and the dipole are unchecked. About a fifth of the library was added after this comparison: most of its magnets, ordered alloys and semimetals, every crystal of over 24 atoms, and those with Pr, Nd or a noble gas.", "properties": {"valence offset": {"bar": "missed, with a mean error in a change of 0.92 eV, against a bar of 0.35 and 1.76 for predicting no change", "least_change_taken_as_resolved": "0.95 eV"}, "conduction offset": {"bar": "missed, with a mean error in a change of 0.70 eV, against a bar of 0.35 and 1.42 for predicting no change", "least_change_taken_as_resolved": "0.95 eV"}}}, "known_limit": "Our DFT code often warns that a k-mesh, which is shifted off Γ, lacks the crystal's symmetry. For 107 bulk crystals with that warning, the HSE06 gaps were within 0.1 eV of VASP's. Its effect on the slabs is untested.", "warnings": ["BaSrTi₂O₆ is a small ordered cell, which stands for a crystal whose mixed atoms are usually disordered. Its gap and band edges may differ from a random one's by a few tenths of an eV.", "Nothing tests how far the two crystals would react in time, or whether this interface could be grown. Other faces, endings or oxygen contents can give very different values."], "caution": "Some of these results are doubtful; see the notes after them.", "substrate": {"formula": "Cu3TaS4", "space_group": "P-43m", "lattice_lengths_A": [5.448, 5.448, 5.448], "face": "(100)", "cells_in_the_ending": 2, "outer_planes_before_relaxing": "Cu, S₄ at 1.4 Å, Cu₄Ta₂ at 2.7 Å", "on_the_relaxed_bare_face": "each element's outermost atom lies at a depth of 0.0 Å for S, 1.3 Å for Ta and 1.3 Å for Cu", "hse06_gap_eV": 2.85, "r2scan_rvv10_gap_without_spin_orbit_coupling_eV": 2.06, "spin_orbit_coupling_included": true, "bare_ionisation_energy_eV": 6.71, "bare_electron_affinity_eV": 3.87}, "film": {"formula": "BaSrTi2O6", "space_group": "I4mm", "lattice_lengths_A": [5.577, 5.577, 7.928], "face": "(110)", "cells_in_the_ending": 1, "outer_planes_before_relaxing": "BaSrO₂, Ti₂O₄ at 2.0 Å", "on_the_relaxed_bare_face": "each element's outermost atom lies at a depth of 0.0 Å for Ba, 0.1 Å for O, 0.3 Å for Sr and 2.0 Å for Ti", "note": "The lattice lengths are the unstrained crystal's, and the bare levels the strained film's.", "hse06_gap_eV": 3.31, "r2scan_rvv10_gap_without_spin_orbit_coupling_eV": 2.23, "spin_orbit_coupling_included": true, "bare_ionisation_energy_eV": 4.09, "bare_electron_affinity_eV": 0.79}, "fit": "2 cells of BaSrTi₂O₆(110) on 2 of Cu₃TaS₄(100), with [001] along [011], in 59.4 Å² and 164 atoms; the film is strained by −2.3% and −2.8% in the plane and +1.9% along its normal", "values": {"valence_offset_eV": 0.22, "conduction_offset_eV": 0.68, "work_of_separation_J_per_m2": 0.74, "shortest_distance_across_A": 1.82, "interface_dipole_eV": -2.4, "alignment": "staggered (type II), with the lower conduction edge in Cu₃TaS₄ and the higher valence edge in BaSrTi₂O₆"}, "standard_errors": {}, "definitions": {"valence_offset_eV": "The film's valence edge less the substrate's.", "conduction_offset_eV": "The film's conduction edge less the substrate's.", "work_of_separation_J_per_m2": "The energy to part the interface into two relaxed slabs, with the film still strained.", "shortest_distance_across_A": "The shortest distance between an atom of the substrate and one of the film.", "interface_dipole_eV": "How far joining raises the film's levels against the substrate's, from where a common vacuum level puts them."}, "search": ["the learned potential PET-MAD, with D3's dispersion, relaxed 32 placings of 2 pairs of endings, and has a work of separation of 1.14 J/m² for this one, against its own bare slabs", "Cu₃TaS₄(100) is made neutral by a partly filled outer plane, and ends, before relaxing and in 2 cells of its face, in Cu, S₄ at 1.4 Å, Cu₄Ta₂ at 2.7 Å", "BaSrTi₂O₆ ends, before relaxing and in one cell of its face, in BaSrO₂, Ti₂O₄ at 2.0 Å", "BaSrTi₂O₆'s indices are on its ordered cell's axes, and its (110) is the (100) face of its parent perovskite"], "other_endings": ["with BaSrTi₂O₆ ending in Ti₂O₄, BaSrO₂ at 2.0 Å, the search's own cells rank 0.06 J/m² behind in the same DFT, and that pair was taken no further"], "bonding": "shortest distance across 1.82 Å (O–Cu, the film's atom first); contacts within 1.17 times their covalent radii and 0.7 Å of both atoms' shortest: O–Cu 1.7 per nm² at 1.82 Å, Ba–S 6.7 per nm² at 3.55–3.66 Å", "structure": {"cell_A": [[5.448, 5.448, 0.0], [-5.448, 5.448, 0.0], [0.0, 0.0, 56.0]], "symbols": "Cu S S S S Cu Cu Ta Cu Cu Ta S S S S Cu Cu S S S S Cu Cu Ta Cu Cu Ta S S S S Cu Cu S S S S Cu Cu Ta Cu Cu Ta S S S S Cu Cu S S S S Cu Cu Ta Cu Cu Ta S S S S Cu O Ti Ti O O O Ba Sr O O O Ti Ti O O O Ba Sr O O O Ti Ti O O O Ba Sr O O O Ti Ti O O O Ba Sr O O O Ti Ti O O O Ba Sr O O O Ti Ti O O O Ba Sr O O O Ti Ti O O O Ba Sr O O O Ti Ti O O O Ba Sr O O O Ti Ti O O O Ba Sr O O O Ti Ti O O O Ba Sr O O", "substrate_atoms": 64, "positions_from_the_learned_potential_A": [[2.72, 2.73, 7.41], [-1.38, 9.51, 8.57], [1.38, 1.38, 8.58], [-1.34, 4.11, 8.57], [1.34, 6.79, 8.57], [0.0, 8.09, 9.91], [2.64, 5.45, 9.91], [-2.72, 8.17, 9.95], [0.0, 2.8, 9.91], [-2.65, 5.45, 9.9], [-2.72, 2.72, 9.76], [1.39, 4.05, 11.27], [-1.4, 6.84, 11.27], [1.41, 9.48, 11.15], [4.03, 6.86, 11.15], [2.72, 2.72, 12.64], [2.72, 8.17, 12.56], [4.06, 4.06, 13.98], [1.39, 1.39, 13.98], [-1.39, 4.06, 13.98], [1.39, 6.84, 13.98], [-0.0, 8.17, 15.32], [2.72, 5.45, 15.32], [-2.72, 8.17, 15.32], [0.0, 2.72, 15.32], [-2.72, 5.45, 15.32], [-2.72, 2.72, 15.32], [1.39, 4.06, 16.65], [-1.39, 6.84, 16.65], [-4.06, 4.06, 16.65], [-1.39, 1.39, 16.65], [-2.72, 8.17, 18.04], [-2.72, 2.72, 18.04], [4.06, 4.06, 19.43], [1.39, 1.39, 19.43], [-1.39, 4.06, 19.43], [1.39, 6.84, 19.43], [-0.0, 8.17, 20.77], [2.72, 5.45, 20.77], [-2.72, 8.17, 20.77], [0.0, 2.72, 20.77], [-2.72, 5.45, 20.77], [-2.72, 2.72, 20.77], [1.39, 4.06, 22.1], [-1.39, 6.84, 22.1], [-4.06, 4.06, 22.1], [-1.39, 1.39, 22.1], [2.73, 2.73, 23.52], [-2.72, 2.73, 23.45], [-1.4, 9.47, 24.94], [1.41, 1.43, 24.94], [-1.38, 4.07, 24.81], [1.39, 6.84, 24.82], [0.0, 8.08, 26.18], [2.68, 5.45, 26.13], [2.73, 2.73, 26.32], [0.01, 2.82, 26.18], [-2.66, 5.46, 26.14], [-2.72, 2.73, 26.12], [1.36, 4.13, 27.53], [-1.36, 6.77, 27.54], [-4.06, 4.07, 27.47], [-1.38, 1.39, 27.48], [-2.71, 2.74, 28.68], [-1.32, 1.35, 48.58], [-0.0, 0.06, 48.46], [-2.73, 2.79, 48.45], [-1.31, 9.55, 48.59], [1.43, 6.8, 48.57], [1.43, 4.1, 48.58], [0.02, 2.76, 46.61], [2.74, 5.49, 46.69], [-2.69, 8.2, 46.57], [0.02, 5.47, 46.57], [1.39, 4.11, 44.57], [-2.72, 2.76, 44.55], [0.01, 0.04, 44.55], [1.41, 6.83, 44.58], [-1.32, 9.56, 44.56], [-1.32, 1.4, 44.56], [2.74, 5.48, 42.57], [0.01, 2.76, 42.57], [0.04, 5.49, 42.57], [2.74, 2.75, 42.57], [-1.32, 1.39, 40.57], [0.01, 0.04, 40.56], [-2.72, 2.76, 40.56], [-1.31, 9.55, 40.58], [1.41, 6.82, 40.55], [1.4, 4.11, 40.55], [0.02, 2.76, 38.55], [2.74, 5.48, 38.55], [2.76, 2.76, 38.55], [0.02, 5.48, 38.55], [1.4, 4.11, 36.55], [-2.72, 2.76, 36.54], [0.01, 0.04, 36.54], [1.41, 6.82, 36.56], [-1.31, 9.55, 36.53], [-1.32, 1.39, 36.53], [2.75, 5.47, 34.55], [0.04, 2.76, 34.53], [0.04, 5.48, 34.58], [2.75, 2.75, 34.58], [4.08, 6.82, 32.5], [0.02, 0.03, 32.44], [-2.7, 2.75, 32.55], [-1.3, 9.53, 32.54], [1.36, 6.88, 32.5], [1.42, 4.14, 32.54], [0.1, 2.76, 30.4], [2.74, 5.46, 30.71], [2.75, 2.76, 30.61], [0.03, 5.47, 30.6], [-1.32, 6.8, 48.58], [-0.0, 5.51, 48.46], [2.72, 2.79, 48.45], [-1.31, 4.1, 48.59], [-4.02, 6.8, 48.57], [-4.02, 4.1, 48.58], [0.02, 8.21, 46.61], [-2.71, 5.49, 46.69], [-2.69, 2.75, 46.57], [0.02, 0.03, 46.57], [-4.06, 4.11, 44.57], [2.73, 2.76, 44.55], [0.01, 5.49, 44.55], [-4.04, 6.83, 44.58], [-1.32, 4.11, 44.56], [-1.32, 6.85, 44.56], [-2.7, 5.48, 42.57], [0.01, 8.2, 42.57], [0.04, 0.04, 42.57], [-2.7, 2.75, 42.57], [-1.32, 6.84, 40.57], [0.01, 5.49, 40.56], [2.73, 2.76, 40.56], [-1.31, 4.1, 40.58], [-4.03, 6.82, 40.55], [-4.05, 4.11, 40.55], [0.02, 8.2, 38.55], [-2.71, 5.48, 38.55], [-2.69, 2.76, 38.55], [0.02, 0.03, 38.55], [-4.05, 4.11, 36.55], [2.73, 2.76, 36.54], [0.01, 5.49, 36.54], [-4.03, 6.82, 36.56], [-1.31, 4.1, 36.53], [-1.32, 6.84, 36.53], [-2.7, 5.49, 34.55], [-0.0, 8.21, 34.53], [0.03, 0.04, 34.59], [-2.7, 2.75, 34.53], [-1.36, 6.81, 32.53], [0.02, 5.47, 32.46], [2.74, 2.75, 32.48], [-1.31, 4.08, 32.52], [1.36, 1.42, 32.53], [-4.02, 4.14, 32.51], [-0.05, 8.19, 30.41], [-2.69, 5.5, 30.7], [-2.7, 2.77, 30.52], [-5.42, 5.48, 30.58]], "relaxed_positions_A": [[2.72, 2.73, 7.41], [-1.38, 9.51, 8.57], [1.38, 1.38, 8.58], [-1.34, 4.11, 8.57], [1.34, 6.79, 8.57], [0.0, 8.09, 9.91], [2.64, 5.45, 9.91], [-2.72, 8.17, 9.95], [0.0, 2.8, 9.91], [-2.65, 5.45, 9.9], [-2.72, 2.72, 9.76], [1.39, 4.05, 11.27], [-1.4, 6.84, 11.27], [1.41, 9.48, 11.15], [4.03, 6.86, 11.15], [2.72, 2.72, 12.64], [2.72, 8.17, 12.56], [4.06, 4.06, 13.98], [1.39, 1.39, 13.98], [-1.39, 4.06, 13.98], [1.39, 6.84, 13.98], [0.0, 8.17, 15.32], [2.72, 5.45, 15.32], [-2.72, 8.17, 15.32], [0.0, 2.72, 15.32], [-2.72, 5.45, 15.32], [-2.72, 2.72, 15.32], [1.39, 4.06, 16.65], [-1.39, 6.84, 16.65], [-4.06, 4.06, 16.65], [-1.39, 1.39, 16.65], [-2.72, 8.17, 18.04], [-2.72, 2.72, 18.04], [4.06, 4.06, 19.43], [1.39, 1.39, 19.43], [-1.39, 4.06, 19.43], [1.39, 6.84, 19.43], [0.0, 8.17, 20.77], [2.72, 5.45, 20.77], [-2.72, 8.17, 20.77], [0.0, 2.72, 20.77], [-2.72, 5.45, 20.77], [-2.72, 2.72, 20.77], [1.39, 4.06, 22.1], [-1.39, 6.84, 22.1], [-4.06, 4.06, 22.1], [-1.39, 1.39, 22.1], [2.73, 2.73, 23.52], [-2.72, 2.72, 23.45], [-1.4, 9.48, 24.92], [1.41, 1.42, 24.92], [-1.38, 4.07, 24.81], [1.39, 6.83, 24.81], [-0.0, 8.09, 26.17], [2.68, 5.45, 26.15], [2.73, 2.73, 26.32], [0.01, 2.81, 26.17], [-2.67, 5.46, 26.16], [-2.72, 2.73, 26.12], [1.36, 4.12, 27.52], [-1.35, 6.78, 27.53], [-4.05, 4.05, 27.48], [-1.39, 1.4, 27.48], [-2.71, 2.74, 28.73], [-1.32, 1.35, 48.68], [-0.01, 0.06, 48.55], [-2.73, 2.78, 48.55], [-1.32, 9.55, 48.68], [1.43, 6.8, 48.67], [1.43, 4.1, 48.68], [0.02, 2.76, 46.71], [2.74, 5.49, 46.79], [-2.69, 8.2, 46.67], [0.02, 5.47, 46.67], [1.39, 4.1, 44.67], [-2.72, 2.76, 44.64], [0.01, 0.04, 44.64], [1.4, 6.83, 44.68], [-1.32, 9.56, 44.66], [-1.32, 1.4, 44.66], [2.74, 5.48, 42.67], [0.01, 2.75, 42.67], [0.04, 5.48, 42.67], [2.74, 2.75, 42.67], [-1.32, 1.39, 40.67], [0.01, 0.04, 40.66], [-2.72, 2.76, 40.66], [-1.31, 9.55, 40.67], [1.41, 6.82, 40.64], [1.4, 4.11, 40.65], [0.02, 2.75, 38.65], [2.74, 5.48, 38.65], [2.76, 2.76, 38.65], [0.02, 5.48, 38.65], [1.4, 4.11, 36.65], [-2.72, 2.76, 36.64], [0.01, 0.04, 36.64], [1.41, 6.82, 36.65], [-1.31, 9.55, 36.62], [-1.32, 1.39, 36.63], [2.75, 5.46, 34.65], [0.05, 2.76, 34.64], [0.03, 5.48, 34.66], [2.74, 2.75, 34.66], [4.09, 6.84, 32.59], [0.02, 0.03, 32.55], [-2.7, 2.75, 32.69], [-1.32, 9.55, 32.63], [1.39, 6.86, 32.57], [1.39, 4.12, 32.62], [0.09, 2.75, 30.54], [2.75, 5.46, 30.83], [2.75, 2.76, 30.69], [0.02, 5.48, 30.68], [-1.32, 6.8, 48.68], [-0.01, 5.51, 48.55], [2.72, 2.78, 48.55], [-1.32, 4.1, 48.68], [-4.02, 6.8, 48.67], [-4.02, 4.1, 48.68], [0.02, 8.21, 46.71], [-2.71, 5.49, 46.79], [-2.69, 2.75, 46.67], [0.02, 0.02, 46.67], [-4.06, 4.1, 44.67], [2.73, 2.76, 44.64], [0.01, 5.48, 44.64], [-4.04, 6.83, 44.68], [-1.32, 4.11, 44.66], [-1.32, 6.84, 44.66], [-2.7, 5.48, 42.67], [0.01, 8.2, 42.67], [0.04, 0.04, 42.67], [-2.71, 2.75, 42.67], [-1.32, 6.84, 40.67], [0.01, 5.48, 40.66], [2.73, 2.76, 40.66], [-1.31, 4.1, 40.67], [-4.03, 6.82, 40.64], [-4.05, 4.11, 40.65], [0.02, 8.2, 38.65], [-2.71, 5.48, 38.65], [-2.69, 2.76, 38.65], [0.02, 0.03, 38.65], [-4.05, 4.11, 36.65], [2.73, 2.76, 36.64], [0.01, 5.48, 36.64], [-4.03, 6.82, 36.65], [-1.31, 4.1, 36.62], [-1.32, 6.84, 36.63], [-2.7, 5.49, 34.65], [-0.02, 8.2, 34.64], [0.03, 0.03, 34.65], [-2.71, 2.75, 34.6], [-1.34, 6.83, 32.63], [0.02, 5.48, 32.55], [2.75, 2.75, 32.58], [-1.34, 4.09, 32.59], [1.37, 1.4, 32.62], [-4.04, 4.12, 32.58], [-0.04, 8.2, 30.54], [-2.69, 5.49, 30.82], [-2.7, 2.76, 30.55], [-5.43, 5.48, 30.66]], "largest_force_eV_per_A": 0.036}, "notes_on_the_results": {"warnings": ["Cu₃TaS₄'s bare levels, and so the dipole, are those of its partly filled plane, and may be far from a real surface's. So may the line-up, where the crystals hardly bond.", "Alone, the slab of BaSrTi₂O₆ carries a field, by which its bare levels were moved 0.19 eV.", "In the slab of BaSrTi₂O₆, the elements' potentials have shifted from the bulk's by amounts that differ by 0.28 eV, and their mean places its edges.", "Alone, the slab of BaSrTi₂O₆ has states deep in its gap, as a face that isn't fully reconstructed does. Its bare levels, the dipole and the work may therefore be far from a real surface's, and so may the line-up where the crystals hardly bond.", "Alone, the slab of Cu₃TaS₄ has rearranged, moving an atom of Cu by 3.9 Å. Its bare levels are that slab's, and the work is measured against it.", "The method joins the film to the table's slab again only where under 0.5 J/m² of work is left, so this joined cell is the search's own, and may not be the lowest. A lower one would have a higher work, and could have another line-up and dipole.", "The comparison with measurements had each search's own bare slabs and joined cell, so it doesn't test a work that is found this way."]}, "run_times": ["structure search with the learned potential PET-MAD and D3 (164 atoms): 470 s on 16 vCPUs (AMD EPYC).", "r²SCAN+rVV10 potentials and edges of a bulk crystal in our DFT code, 2 runs (8 to 10 atoms): 9 to 10 s each on 16 vCPUs (AMD EPYC).", "HSE06 band edges of a bulk crystal in our DFT code, 2 runs (8 to 10 atoms): 11 to 15 s each on 16 vCPUs (AMD EPYC).", "r²SCAN+rVV10 relaxation of a slab in our DFT code, 5 runs (64 to 164 atoms): 44 to 1,151 s each on 16 vCPUs (AMD EPYC).", "r²SCAN+rVV10 single point of a slab in our DFT code, 5 runs (64 to 164 atoms): 66 to 538 s each on 16 vCPUs (AMD EPYC, Intel Xeon).", "r²SCAN+rVV10 single point of the table's slab in our DFT code (64 atoms): 142 s on 16 vCPUs (Intel Xeon).", "HSE06 band edges of Cu₃TaS₄, at listed points and over the zone, in our DFT code (8 atoms): 20 s on 16 vCPUs (AMD EPYC).", "HSE06 band edges of BaSrTi₂O₆, at listed points and over the zone, in our DFT code (10 atoms): 16 s on 16 vCPUs (AMD EPYC)."]}